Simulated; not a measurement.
{"property": "nucleation of a metal on a surface: a small cluster, flat against heaped", "metal": "Sb", "atoms": 4, "substrate": "hydroxylated monoclinic HfO₂(-111), with 2.3 terminal OH and 2.3 bridging OH per nm²", "series": ["Sb clusters on hydroxylated monoclinic HfO₂(-111), with 2.3 terminal OH and 2.3 bridging OH per nm², by the number of atoms", "Clusters of 4 atoms on hydroxylated monoclinic HfO₂(-111), with 2.3 terminal OH and 2.3 bridging OH per nm², by the metal", "Clusters of 4 Sb atoms, by the substrate"], "slab": "The slab was cut from the bulk crystal, with 3 trilayers, of which the lowest is held. Water was split on it, at places that were sought with the learned potential PET-MAD and ranked in r²SCAN+rVV10. Its back has the same ending, which is held too. Its cell has 126 atoms. A terminal OH can lean over to bridge two Hf at almost no change of energy, so an adsorbate can move it. On the like face of ZrO₂ every OH is bridging.", "method": "Plane-wave PAW DFT, with a dipole correction, a 2×2 k-mesh and 0.03 eV of Gaussian smearing, from which the energies are extrapolated to none. r²SCAN+rVV10 (cutoff 570 eV) chose the structures. PBEsol (510 eV) and rev-vdW-DF2 (510 eV) relaxed those again wherever they give a value, with no wider search. All are on r²SCAN+rVV10's lattice. HSE06+D3(BJ) (510 eV) gives single points on r²SCAN+rVV10's structures. In the DFT code each final energy had a search for lower electronic states with collinear spins, which doesn't try every magnetic order. There is no spin–orbit, zero-point or thermal term, and no vibrations were calculated. The free atom is in each method's lowest state, which needn't be the real atom's.", "search": "The learned potentials PET-MAD-S v1.6.0 and PET-OMat-S v1.0.0 (with D3) and a third one relaxed 510 random, grown and altered starts, and any that split or came within 4.3 Å of its periodic image was dropped. r²SCAN+rVV10 at 450 eV on a 1×1 k-mesh shifted off Γ began to relax 22 of their low structures, and went on with 7, of which 4 had the full settings. A potential also chose some of the relaxations' steps, but every structure here ends on DFT's own forces (at most 0.06 eV/Å, or 0.08 in the other relaxed methods).", "definitions": "A cluster is heaped if an atom sits on top of others, or stands over 1.2 Å above one and clearly further from the slab, so an upright one counts. Any other is called flat, and can be tilted, puckered or even three-dimensional. Either may be a saddle. One under which a bond of the slab has parted counts apart, as reacted. Reactions, alloying and defects weren't searched for. But for their difference, the energies are of the lower of flat and heaped, and a positive binding is a gain.", "known_errors": "This method missed our own marks against measurements. In r²SCAN+rVV10, dimers' binding on metals had a median error of 47% (0.09 eV; always guessing the measured median gives 34%), too strong in 6 of 14, with the right sign in 10 of 11 changes over 0.1 eV. Lone atoms' binding, nearly all on metals, had a median error of 26% (0.53 eV; always guessing the measured median gives 15%), too strong in 21 of 26, with the right sign in 48 of 62 changes over 0.1 eV. Whether the flat cluster of six is the lower gave the observed wetting in 50 of 59 pairs, and wrongly said 'wets' in 9 and 'does not wet' in 0, while guessing that metals alone are wetted gets 50. No nitride, silica or passivated face was among these. A search of twice the effort from another seed, on 25 random pairs of this sort, ended over 0.1 eV lower for 8 of 129 structures and as much higher for 1 (by at most 1.2 eV, or 11% of that one's binding against free atoms). It found 6 forms that the first hadn't, and missed 3. With a denser mesh (and a metal one layer thicker) or a wider sheet, the binding per atom of 12 clusters of four against free atoms moved by at most 0.09 eV (2%). Heaped less flat moved by at most 0.11 eV (10% of its mean size), but for one case whose new search missed the lowest heap, by 2.0 eV.", "note": "Its flat form's atoms differ in height by 1.0 Å, so that form isn't a level layer.", "energies_eV": {"heaped less flat, for the whole cluster (positive if flat is lower)": {"r²SCAN+rVV10": -0.93, "PBEsol": -0.98, "rev-vdW-DF2": -0.9, "HSE06+D3(BJ)": -0.85}, "binding per atom, against lone adatoms": {"r²SCAN+rVV10": 1.58, "PBEsol": 1.82, "rev-vdW-DF2": 1.64, "HSE06+D3(BJ)": 1.53}, "binding of the last atom, against a lone adatom": {"r²SCAN+rVV10": 2.42, "PBEsol": 2.82, "rev-vdW-DF2": 2.56}, "binding per atom, against free atoms": {"r²SCAN+rVV10": 2.47, "PBEsol": 2.72, "rev-vdW-DF2": 2.58, "HSE06+D3(BJ)": 2.59}, "binding against two clusters, of 2 and 2 atoms": {"r²SCAN+rVV10": 1.95, "PBEsol": 2.24, "rev-vdW-DF2": 2.0, "HSE06+D3(BJ)": 1.83}}, "agreement_on_the_sign": {"heaped less flat, for the whole cluster (positive if flat is lower)": "all 4 methods agree", "binding per atom, against lone adatoms": "all 4 methods agree"}, "structures_in_r²SCAN+rVV10": {"surface_cell_ang": [[11.87, 0.0], [-4.94, 11.03]], "flat": {"shape": "planar", "raised_atoms": 0, "distances_between_neighbours_ang": [2.75, 2.76, 2.76, 2.8, 3.35], "each_atom's_nearest_in_the_slab_ang": ["O 2.22", "H 3.20", "H 3.41", "H 2.78, O 3.17"], "heights_over_the_clean_slab's_highest_atom_but_H_ang": [1.88, 1.59, 2.43, 1.42], "largest_move_of_a_slab_atom_but_H_ang": 0.19, "bader_charge_e": 0.15, "atoms'_Hirshfeld_moments_muB": [0.0, 0.0, 0.0, 0.0], "moment_of_the_cell_muB": 0.0, "highest_filled_and_lowest_empty_level_on_the_mesh_from_the_vacuum_eV": [-5.11, -3.93], "binding_within_the_cluster_lifted_off_and_frozen_eV": 7.02, "binding_of_that_frozen_cluster_to_the_slab_eV": 1.92, "distance_to_its_periodic_image_ang": 8.7, "atoms_from_its_middle_ang": ["Sb 1.69 -0.32 0.05", "Sb -0.49 -2.06 -0.24", "Sb -1.55 0.34 0.60", "Sb 0.36 2.05 -0.41"], "nearest_slab_atoms_ang": ["O 3.02 -0.50 -1.71", "H 3.94 -0.56 -1.40", "H -2.05 3.17 -1.23", "H 2.22 -2.29 -2.03", "O -0.37 3.40 -3.19", "H -2.60 -4.25 -1.26", "Hf -0.08 -2.07 -3.43", "O 1.69 -2.95 -2.49", "Hf 0.07 1.35 -3.68"]}, "heaped": {"shape": "three-dimensional", "raised_atoms": 1, "distances_between_neighbours_ang": [2.81, 2.81, 2.83, 2.83, 2.84, 2.85], "each_atom's_nearest_in_the_slab_ang": ["O 5.02", "O 3.05, O 3.33", "H 3.30", "H 3.17, O 3.49, Hf 3.53, O 3.60, H 3.62"], "heights_over_the_clean_slab's_highest_atom_but_H_ang": [4.1, 1.55, 2.55, 1.8], "largest_move_of_a_slab_atom_but_H_ang": 0.07, "bader_charge_e": 0.11, "atoms'_Hirshfeld_moments_muB": [0.0, 0.0, 0.0, 0.0], "moment_of_the_cell_muB": 0.0, "highest_filled_and_lowest_empty_level_on_the_mesh_from_the_vacuum_eV": [-5.62, -2.66], "binding_within_the_cluster_lifted_off_and_frozen_eV": 9.05, "binding_of_that_frozen_cluster_to_the_slab_eV": 0.82, "distance_to_its_periodic_image_ang": 9.3, "atoms_from_its_middle_ang": ["Sb 0.63 -0.17 1.60", "Sb 1.14 0.90 -0.95", "Sb -1.53 0.83 0.05", "Sb -0.24 -1.56 -0.70"], "nearest_slab_atoms_ang": ["O 3.56 -0.16 -2.47", "H -1.98 -3.90 -1.95", "H -1.31 3.42 -1.97", "H -2.87 1.97 -2.75", "O -0.56 0.17 -3.71", "Hf 0.53 -1.71 -4.15"]}}, "states_in_HSE06+D3(BJ)": {"flat": {"moment_of_the_cell_muB": 0.0, "highest_filled_and_lowest_empty_level_on_the_mesh_from_the_vacuum_eV": [-5.29, -3.74]}, "heaped": {"moment_of_the_cell_muB": 0.0, "highest_filled_and_lowest_empty_level_on_the_mesh_from_the_vacuum_eV": [-5.84, -2.43]}, "clean slab": {"band_edges_from_the_vacuum_on_a_2x2_mesh_through_Gamma_eV": [-7.74, -1.76]}, "D3's_part_of_heaped_less_flat_which_can_jump_with_coordination_eV": 0.33}, "lone_adatom": {"binding_against_the_free_atom_eV": {"r²SCAN+rVV10": 0.89, "PBEsol": 0.9, "rev-vdW-DF2": 0.94, "HSE06+D3(BJ)": 1.06}, "in_r²SCAN+rVV10": {"each_atom's_nearest_in_the_slab_ang": ["O 2.14"], "heights_over_the_clean_slab's_highest_atom_but_H_ang": [1.11], "largest_move_of_a_slab_atom_but_H_ang": 0.54, "bader_charge_e": 0.09, "atoms'_Hirshfeld_moments_muB": [0.9], "moment_of_the_cell_muB": 1.0, "highest_filled_and_lowest_empty_level_on_the_mesh_from_the_vacuum_eV": [-4.69, -3.23]}}, "free_atom's_unpaired_electrons": {"r²SCAN+rVV10": 3.0, "PBEsol": 3.0, "rev-vdW-DF2": 3.0, "HSE06+D3(BJ)": 3.0}, "clean_slab_in_r²SCAN+rVV10": {"band_edges_from_the_vacuum_on_a_2x2_mesh_through_Gamma_eV": [-7.01, -2.15]}, "other_runs": "Those of the lone adatom, the clean slab and the other references are in this pair's record of two atoms, and each smaller cluster's in its own.", "run_times": ["relaxations with a learned potential, and not DFT, 5 runs (130 atoms): 1 to 26 s each on one shared H100.", "search for a cluster's structures on the learned potential PET-MAD-S v1.6.0 (130 atoms): 1,011 s on 8 vCPUs (AMD EPYC).", "search for a cluster's structures on the learned potential PET-OMat-S v1.0.0 (130 atoms): 1,207 s on 8 vCPUs (AMD EPYC).", "r²SCAN+rVV10 points of a first look at a cluster, in the DFT code, 7 runs (130 atoms): 13 to 16 s each on one H100.", "r²SCAN+rVV10 points of a first look at a cluster (first steps chosen on PET-MAD-S v1.6.0, corrected to them), in the DFT code, 8 runs (130 atoms): 26 to 42 s each on one H100.", "r²SCAN+rVV10 points of a first look at a cluster (first steps chosen on PET-OMat-S v1.0.0, corrected to them), in the DFT code, 7 runs (130 atoms): 20 to 31 s each on one H100.", "r²SCAN+rVV10 points that relax a cluster (first steps chosen on PET-OMat-S v1.0.0, corrected to them), in the DFT code, 2 runs (130 atoms): 18 to 31 s each on one H100.", "r²SCAN+rVV10 points that relax a cluster, in the DFT code, 3 runs (130 atoms): 9 to 10 s each on one H100.", "r²SCAN+rVV10 points that relax a cluster (first steps chosen on PET-MAD-S v1.6.0, corrected to them), in the DFT code, 2 runs (130 atoms): 16 to 18 s each on one H100.", "r²SCAN+rVV10 points that relax a cluster, with the search for lower states (first steps chosen on PET-OMat-S v1.0.0, corrected to them), in the DFT code, 2 runs (130 atoms): 53 to 66 s each on one H100.", "r²SCAN+rVV10 points that relax a cluster, with the search for lower states, in the DFT code (130 atoms): 49 s on one H100.", "r²SCAN+rVV10 points that relax a cluster, with the search for lower states (first steps chosen on PET-MAD-S v1.6.0, corrected to them), in the DFT code (130 atoms): 50 s on one H100.", "PBEsol points that relax a cluster, with the search for lower states (first steps chosen on PET-OMat-S v1.0.0, corrected to them), in the DFT code (130 atoms): 33 s on one H100.", "rev-vdW-DF2 points that relax a cluster, with the search for lower states (first steps chosen on PET-OMat-S v1.0.0, corrected to them), in the DFT code (130 atoms): 34 s on one H100.", "HSE06+D3(BJ) single point of a cluster on its slab, with the search for lower states, in the DFT code, 2 runs (130 atoms): 105 to 127 s each on one H100.", "r²SCAN+rVV10 single points of a cluster lifted off its slab, with the search for lower states, in the DFT code, 2 runs (4 atoms): 14 to 15 s each on one H100.", "PBEsol points that relax a cluster, with the search for lower states, in the DFT code (130 atoms): 21 s on one H100.", "rev-vdW-DF2 points that relax a cluster, with the search for lower states, in the DFT code (130 atoms): 23 s on one H100."]}